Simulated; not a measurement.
{"material": "amorphous Si₄₉Al₃₉Mg₁₂ oxide", "family": "silicate, aluminate and oxynitride glasses", "design": {"Al": 39, "Mg": 12, "Sr": 0, "La": 0, "Y": 0, "Sc": 0, "Ta": 0, "Ti": 0, "nitrogen": 0}, "nominal_atomic_percent": {"Si": 18.25, "Al": 14.53, "Mg": 4.47, "O": 62.76}, "method": "One small cell of this glass, which a learned potential quenched from the melt. r²SCAN in the DFT code relaxed the atoms without spin, in a cell whose volume the potential had set, and HSE06 was run on the result. A gap lies between a cell's highest filled and lowest empty levels at Γ, so tail and defect states count. The formation energy is from the elements' crystals and O₂ and N₂ molecules, with no correction. The quench is many orders of magnitude faster than any real melt's, and the glass has no hydrogen or pores, so a deposited film may be denser or lighter. This composition may crystallise or unmix when it is really melted.", "check_against_measurements": "None of these values has been checked against measurements.", "atoms_in_the_cell": {"Al": 12, "Mg": 4, "O": 52, "Si": 15}, "shows_crystalline_order": false, "formation_energy_ev_per_atom": -2.984, "r2scan_gap_ev": 4.359, "hse06_gap_ev": 5.499, "relaxation": {"converged": true, "steps": 6, "energy_change_ev": -0.07, "largest_force_left_ev_per_angstrom": 0.02}, "structure_from_the_learned_potential": {"cubic_cell_side_angstrom": 10.367, "positions_angstrom": {"Al": [[6.351, 7.931, 9.87], [8.724, 3.606, 1.842], [6.035, 10.352, 3.251], [7.679, 4.802, 6.55], [1.814, 8.82, 4.767], [1.753, 3.801, 4.793], [0.57, 5.559, 0.219], [8.686, 1.887, 7.15], [4.174, 5.643, 4.025], [4.414, 2.673, 3.406], [7.728, 10.015, 5.883], [8.954, 6.238, 3.77]], "Mg": [[3.479, 0.92, 5.381], [9.861, 3.57, 8.992], [3.936, 5.944, 0.67], [5.633, 0.044, 7.665]], "O": [[5.04, 6.754, 9.44], [9.908, 1.632, 8.414], [0.677, 7.809, 5.596], [7.271, 0.869, 7.091], [6.926, 6.146, 3.385], [2.146, 2.818, 7.591], [4.114, 2.793, 1.698], [1.809, 0.316, 8.503], [9.237, 1.97, 2.002], [0.284, 0.621, 0.281], [1.49, 4.776, 6.233], [0.541, 2.584, 4.412], [3.535, 9.114, 5.24], [1.168, 4.757, 9.019], [8.012, 0.913, 10.236], [9.933, 6.894, 7.802], [3.23, 2.114, 9.75], [4.735, 6.758, 5.238], [7.098, 3.993, 5.157], [7.871, 7.633, 9.19], [9.931, 9.294, 8.822], [4.021, 1.013, 7.326], [3.582, 5.129, 7.851], [4.742, 4.348, 9.979], [6.934, 3.577, 2.104], [3.154, 2.778, 4.615], [2.035, 5.922, 1.238], [5.956, 9.665, 9.488], [10.245, 7.109, 10.342], [10.233, 10.257, 3.649], [5.988, 9.184, 6.089], [8.773, 9.705, 1.668], [5.175, 4.25, 3.735], [2.112, 7.87, 3.278], [6.456, 7.757, 1.22], [5.729, 1.917, 9.966], [4.542, 6.471, 2.453], [6.04, 0.186, 1.582], [9.685, 4.295, 0.489], [8.676, 8.676, 6.297], [2.457, 5.247, 3.766], [8.737, 7.949, 3.58], [7.625, 10.234, 4.049], [8.686, 4.54, 3.342], [4.991, 1.106, 4.009], [5.615, 8.568, 3.596], [9.348, 1.0, 5.776], [0.122, 6.096, 2.945], [1.601, 0.232, 5.24], [8.807, 6.108, 5.634], [6.317, 5.133, 7.683], [8.651, 3.622, 7.431]], "Si": [[6.446, 0.55, 0.099], [5.982, 7.235, 2.611], [8.891, 9.467, 3.242], [9.198, 0.75, 0.991], [4.478, 2.78, 0.156], [0.294, 0.324, 9.049], [9.457, 7.75, 9.112], [0.259, 1.05, 4.763], [5.025, 5.323, 8.587], [2.848, 1.543, 8.289], [2.097, 4.459, 7.675], [6.932, 4.371, 3.574], [9.655, 7.425, 6.3], [1.653, 6.409, 2.815], [4.936, 8.342, 5.176]]}}, "structure_relaxed_by_dft": {"cubic_cell_side_angstrom": 10.367, "positions_angstrom": {"Al": [[6.353, 7.934, 9.871], [8.718, 3.611, 1.846], [6.047, 10.359, 3.251], [7.698, 4.802, 6.531], [1.816, 8.82, 4.771], [1.756, 3.786, 4.804], [0.565, 5.567, 0.225], [8.684, 1.899, 7.14], [4.176, 5.637, 4.034], [4.412, 2.676, 3.398], [7.748, 10.027, 5.89], [8.975, 6.222, 3.768]], "Mg": [[3.482, 0.912, 5.384], [9.873, 3.568, 8.995], [3.957, 5.923, 0.681], [5.627, 0.07, 7.673]], "O": [[5.036, 6.752, 9.435], [9.892, 1.628, 8.417], [0.669, 7.799, 5.57], [7.261, 0.883, 7.087], [6.915, 6.146, 3.395], [2.11, 2.808, 7.556], [4.113, 2.808, 1.684], [1.796, 0.326, 8.518], [9.187, 1.962, 2.01], [0.263, 0.63, 0.289], [1.513, 4.796, 6.227], [0.526, 2.591, 4.443], [3.535, 9.126, 5.263], [1.17, 4.768, 9.01], [8.011, 0.891, 10.238], [9.922, 6.89, 7.799], [3.225, 2.161, 9.723], [4.724, 6.761, 5.247], [7.102, 3.979, 5.148], [7.868, 7.646, 9.188], [9.924, 9.298, 8.81], [4.002, 1.014, 7.325], [3.597, 5.099, 7.857], [4.783, 4.351, 9.984], [6.929, 3.563, 2.123], [3.156, 2.765, 4.619], [2.05, 5.939, 1.229], [5.952, 9.662, 9.49], [10.24, 7.113, 10.339], [10.239, 10.257, 3.648], [5.981, 9.184, 6.102], [8.763, 9.691, 1.666], [5.173, 4.244, 3.747], [2.13, 7.873, 3.282], [6.448, 7.741, 1.222], [5.718, 1.895, 9.944], [4.541, 6.464, 2.46], [6.038, 0.22, 1.586], [9.684, 4.292, 0.488], [8.666, 8.671, 6.315], [2.46, 5.24, 3.763], [8.769, 7.936, 3.576], [7.634, 10.224, 4.051], [8.676, 4.541, 3.342], [4.994, 1.109, 4.005], [5.602, 8.574, 3.597], [9.349, 0.979, 5.783], [0.136, 6.082, 2.909], [1.607, 0.24, 5.241], [8.821, 6.108, 5.629], [6.335, 5.158, 7.677], [8.665, 3.634, 7.431]], "Si": [[6.446, 0.544, 0.097], [5.972, 7.232, 2.619], [8.904, 9.451, 3.242], [9.185, 0.744, 1.006], [4.487, 2.783, 0.145], [0.279, 0.328, 9.064], [9.46, 7.756, 9.102], [0.259, 1.045, 4.767], [5.043, 5.321, 8.581], [2.828, 1.551, 8.281], [2.097, 4.451, 7.675], [6.927, 4.371, 3.572], [9.655, 7.426, 6.296], [1.664, 6.411, 2.811], [4.935, 8.347, 5.186]]}}, "run_times": ["a learned potential's quench at 7 K/ps in LAMMPS, 4 melts to a run, 4 runs (400 atoms): 3,449 to 3,938 s each on 4 vCPUs (AMD EPYC, Intel Xeon).", "a learned potential's quench of 6 small cells in LAMMPS (81 atoms): 231 s on 4 vCPUs (AMD EPYC).", "r²SCAN relaxation, 6 runs (81 to 83 atoms): 34 to 61 s each on 16 vCPUs (Intel Xeon).", "r²SCAN single point, 6 runs (81 to 83 atoms): 4 to 12 s each on 16 vCPUs (AMD EPYC, Intel Xeon).", "HSE06 single point, 6 runs (81 to 83 atoms): 19 to 43 s each on 16 vCPUs (Intel Xeon)."]}